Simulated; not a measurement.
{"series": "Adsorption of H on the Cl-ended (100) faces of Si and Ge", "what_changes": "the share of Ge", "about": "These values are gathered from the members' own records, and the series may have further members that aren't given here. A pair of members is compared in the methods that have both. The methods disagree on it if two put it in opposite orders, each by more than any stated margin, and it's otherwise too close to tell if one is within that margin. Signs are counted likewise. A percentage is null where the mean size is within the margin. Agreement between methods doesn't show that they're right.", "quantities": [{"quantity": "adsorption energy, in eV", "methods_and_checks": ["Plane-wave PAW DFT, with one adsorbate in a periodic slab's cell. A learned potential proposed the poses, r²SCAN+rVV10 relaxed the best, and the other functionals took its lowest structure, which they relaxed again on metals and left as it was elsewhere, so another form may be lower in them. Each value is for the lowest structure found in which the adsorbate stays whole, counted from the clean slab and the free adsorbate, and is negative for binding. A member that reacted in every start, or in effect in its lowest structure, is missing. Reactions weren't searched for and no barrier was calculated, so a member with no remark on a lower product may be only metastable too. Members can also differ in their cell, as each one's coverage shows, and unlike surfaces in their slab's thickness and in how fully they're ended."], "members": [{"member": "Si(100)-(2×1), with one Cl on each dimer atom", "note": "0.8 per nm²; H bonded to the surface's Si at 1.49 Å, with 1 Si–Si bond of the slab opened, reaching below the outermost atoms; its class is unchecked against measurements", "r²SCAN+rVV10": -1.29, "rev-vdW-DF2": -1.34, "RPBE-D3": -1.24, "HSE06-D3": -1.23, "ωB97M-V": -1.25}, {"member": "Si₀.₅Ge₀.₅(100)-(2×1), with one Cl on each dimer atom", "note": "0.8 per nm²; H bonded to the surface's Si at 1.49 Å, with 1 Ge–Si bond of the slab opened, reaching below the outermost atoms; its class is unchecked against measurements", "r²SCAN+rVV10": -1.52, "rev-vdW-DF2": -1.63, "RPBE-D3": -1.5, "HSE06-D3": -1.44, "ωB97M-V": -1.56}, {"member": "Ge(100)-(2×1), with one Cl on each dimer atom", "note": "0.8 per nm²; H bonded to the surface's Ge at 1.53 Å, with 1 Ge–Ge bond of the slab opened, reaching below the outermost atoms; its class is unchecked against measurements; its own record has a doubt", "r²SCAN+rVV10": -1.46, "rev-vdW-DF2": -1.56, "RPBE-D3": -1.42, "HSE06-D3": -1.36, "ωB97M-V": -1.5}], "agreement": {"margin": 0.05, "all methods": {"on_each_member's_sign": {"agree": 3, "disagree": 0}, "on_each_pair's_order": {"agree": 3, "disagree": 0}}, "rev-vdW-DF2 against r²SCAN+rVV10": {"on_each_member's_sign": {"agree": 3, "disagree": 0}, "on_each_pair's_order": {"agree": 3, "disagree": 0}, "mean_difference": -0.0867, "mean_absolute_difference_as_percent_of_the_mean_size": 6.1, "mean_absolute_difference_in_changes_between_members_as_percent_of_their_mean_size": 26.1}, "RPBE-D3 against r²SCAN+rVV10": {"on_each_member's_sign": {"agree": 3, "disagree": 0}, "on_each_pair's_order": {"agree": 3, "disagree": 0}, "mean_difference": 0.0367, "mean_absolute_difference_as_percent_of_the_mean_size": 2.6, "mean_absolute_difference_in_changes_between_members_as_percent_of_their_mean_size": 13.0}, "HSE06-D3 against r²SCAN+rVV10": {"on_each_member's_sign": {"agree": 3, "disagree": 0}, "on_each_pair's_order": {"agree": 3, "disagree": 0}, "mean_difference": 0.08, "mean_absolute_difference_as_percent_of_the_mean_size": 5.6, "mean_absolute_difference_in_changes_between_members_as_percent_of_their_mean_size": 17.4}, "ωB97M-V against r²SCAN+rVV10": {"on_each_member's_sign": {"agree": 3, "disagree": 0}, "on_each_pair's_order": {"agree": 3, "disagree": 0}, "mean_difference": -0.0133, "mean_absolute_difference_as_percent_of_the_mean_size": 2.8, "mean_absolute_difference_in_changes_between_members_as_percent_of_their_mean_size": 34.8}}}]}